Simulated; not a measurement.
{"material": "amorphous Si₈₇Ti₈Ta₅ oxynitride with 6% N", "family": "silicate, aluminate and oxynitride glasses", "design": {"Al": 0, "Mg": 0, "Sr": 0, "La": 0, "Y": 0, "Sc": 0, "Ta": 5, "Ti": 8, "nitrogen": 6}, "nominal_atomic_percent": {"Si": 29.33, "Ti": 2.7, "Ta": 1.69, "O": 62.31, "N": 3.98}, "method": "One small cell of this glass, which a learned potential quenched from the melt. r²SCAN in the DFT code relaxed the atoms without spin, in a cell whose volume the potential had set, and HSE06 was run on the result. A gap lies between a cell's highest filled and lowest empty levels at Γ, so tail and defect states count. The formation energy is from the elements' crystals and O₂ and N₂ molecules, with no correction. The quench is many orders of magnitude faster than any real melt's, and the glass has no hydrogen or pores, so a deposited film may be denser or lighter. This composition may crystallise, unmix or lose nitrogen when it is really melted.", "check_against_measurements": "None of these values has been checked against measurements.", "atoms_in_the_cell": {"N": 3, "O": 50, "Si": 24, "Ta": 1, "Ti": 2}, "shows_crystalline_order": false, "formation_energy_ev_per_atom": -2.766, "r2scan_gap_ev": 2.071, "hse06_gap_ev": 3.234, "relaxation": {"converged": true, "steps": 11, "energy_change_ev": -0.158, "largest_force_left_ev_per_angstrom": 0.038}, "structure_from_the_learned_potential": {"cubic_cell_side_angstrom": 10.645, "positions_angstrom": {"N": [[4.743, 2.247, 9.587], [8.938, 5.051, 5.457], [4.249, 5.084, 4.602]], "O": [[7.353, 4.982, 3.214], [9.473, 5.56, 0.954], [9.102, 8.662, 10.289], [10.031, 6.42, 3.307], [6.45, 6.2, 5.411], [5.228, 9.089, 1.508], [6.739, 8.448, 10.25], [0.219, 9.682, 6.036], [4.917, 7.542, 3.622], [7.721, 6.3, 8.622], [7.778, 1.772, 3.379], [7.826, 10.22, 1.463], [6.977, 3.651, 8.696], [9.003, 7.839, 5.358], [4.679, 10.182, 3.71], [7.782, 7.562, 1.787], [2.765, 9.843, 5.379], [5.43, 1.353, 1.985], [2.139, 2.893, 8.586], [4.982, 10.047, 6.872], [10.561, 3.653, 3.994], [7.418, 9.328, 7.534], [0.73, 2.193, 2.011], [3.057, 3.263, 6.191], [5.188, 5.616, 8.804], [4.629, 6.813, 0.381], [0.44, 3.61, 6.637], [9.06, 2.281, 5.653], [1.1, 4.877, 1.964], [0.764, 10.131, 1.794], [6.83, 5.201, 0.198], [2.801, 6.855, 9.186], [3.289, 4.53, 10.275], [1.499, 1.18, 6.685], [4.237, 7.62, 6.047], [2.448, 3.395, 3.609], [0.967, 0.667, 4.149], [2.644, 9.011, 7.704], [2.936, 0.896, 2.381], [2.838, 8.616, 2.309], [6.963, 0.7, 5.71], [0.49, 6.876, 5.72], [9.957, 8.036, 7.85], [6.8, 3.413, 5.266], [4.466, 2.17, 4.303], [7.298, 2.003, 0.043], [6.711, 1.023, 8.28], [0.713, 7.449, 1.333], [1.904, 9.06, 10.374], [4.348, 8.976, 9.582]], "Si": [[4.359, 1.042, 3.154], [3.441, 3.129, 9.48], [1.387, 0.024, 5.565], [2.831, 8.49, 9.198], [7.933, 8.794, 0.783], [9.752, 6.44, 4.882], [3.73, 9.096, 6.467], [6.708, 5.143, 9.217], [1.775, 2.742, 6.985], [4.364, 8.828, 2.868], [0.059, 6.097, 1.87], [3.658, 3.586, 4.685], [4.883, 6.544, 4.939], [1.056, 3.547, 2.878], [10.329, 8.211, 6.28], [6.474, 10.634, 7.082], [1.567, 8.805, 1.305], [7.592, 2.004, 4.988], [6.379, 2.227, 9.328], [1.337, 0.788, 2.576], [5.177, 8.324, 0.126], [3.96, 5.935, 9.821], [7.282, 4.923, 4.867], [9.931, 3.634, 5.485]], "Ta": [[8.272, 8.1, 8.652]], "Ti": [[7.797, 5.739, 1.634], [7.185, 1.273, 1.709]]}}, "structure_relaxed_by_dft": {"cubic_cell_side_angstrom": 10.645, "positions_angstrom": {"N": [[4.749, 2.331, 9.538], [8.937, 5.038, 5.475], [4.162, 5.105, 4.654]], "O": [[7.37, 4.997, 3.22], [9.48, 5.57, 1.004], [9.095, 8.634, 10.297], [10.056, 6.431, 3.347], [6.442, 6.185, 5.41], [5.277, 9.03, 1.53], [6.749, 8.408, 10.266], [0.204, 9.665, 5.967], [4.907, 7.54, 3.657], [7.676, 6.337, 8.575], [7.742, 1.773, 3.391], [7.865, 10.233, 1.419], [7.01, 3.68, 8.689], [8.977, 7.826, 5.37], [4.664, 10.194, 3.688], [7.806, 7.581, 1.844], [2.771, 9.807, 5.39], [5.452, 1.278, 1.911], [2.114, 2.875, 8.552], [4.965, 10.094, 6.904], [10.481, 3.654, 3.94], [7.374, 9.341, 7.586], [0.726, 2.186, 1.994], [3.118, 3.136, 6.186], [5.172, 5.587, 8.824], [4.588, 6.795, 0.393], [0.492, 3.594, 6.54], [9.061, 2.261, 5.651], [1.12, 4.875, 1.987], [0.783, 10.136, 1.789], [6.855, 5.242, 0.19], [2.815, 6.871, 9.15], [3.209, 4.54, 10.231], [1.471, 1.138, 6.69], [4.272, 7.63, 6.104], [2.381, 3.328, 3.67], [1.03, 0.668, 4.129], [2.649, 9.043, 7.729], [2.956, 0.912, 2.32], [2.863, 8.628, 2.295], [6.955, 0.71, 5.737], [0.474, 6.874, 5.76], [9.94, 8.085, 7.84], [6.797, 3.414, 5.269], [4.509, 2.214, 4.194], [7.276, 2.066, 0.071], [6.73, 1.052, 8.316], [0.723, 7.451, 1.362], [1.903, 9.047, 10.377], [4.364, 8.973, 9.611]], "Si": [[4.37, 1.046, 3.102], [3.431, 3.167, 9.408], [1.401, 0.01, 5.548], [2.856, 8.498, 9.21], [7.93, 8.783, 0.798], [9.748, 6.429, 4.916], [3.741, 9.102, 6.493], [6.704, 5.164, 9.217], [1.79, 2.7, 6.947], [4.38, 8.816, 2.877], [0.075, 6.094, 1.913], [3.642, 3.582, 4.681], [4.859, 6.528, 4.972], [1.033, 3.528, 2.882], [10.309, 8.215, 6.259], [6.46, 0.02, 7.117], [1.584, 8.809, 1.31], [7.587, 2.008, 4.995], [6.39, 2.277, 9.341], [1.365, 0.801, 2.552], [5.192, 8.281, 0.139], [3.933, 5.925, 9.819], [7.288, 4.916, 4.872], [9.926, 3.612, 5.457]], "Ta": [[8.274, 8.112, 8.655]], "Ti": [[7.8, 5.761, 1.648], [7.198, 1.272, 1.706]]}}, "run_times": ["a learned potential's quench at 7 K/ps in LAMMPS, 4 melts to a run, 4 runs (398 to 401 atoms): 3,337 to 4,478 s each on 4 vCPUs (AMD EPYC).", "a learned potential's quench of 6 small cells in LAMMPS (80 atoms): 223 s on 4 vCPUs (AMD EPYC).", "r²SCAN relaxation, 6 runs (80 atoms): 35 to 70 s each on 16 vCPUs (AMD EPYC, Intel Xeon).", "r²SCAN single point, 6 runs (80 atoms): 7 to 12 s each on 16 vCPUs (AMD EPYC, Intel Xeon).", "HSE06 single point, 6 runs (80 atoms): 14 to 47 s each on 16 vCPUs (AMD EPYC, Intel Xeon)."]}